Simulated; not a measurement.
{"reaction": "GeCl4 + Zn(C2H5)2 → GeCl3CH2CH3 + Zn(C2H5)Cl", "what": "Exchange of ligands in the gas: Cl on Ge changes places with C2H5 on the Zn of Zn(C2H5)2.", "about": "One reaction of two uncharged molecules in the gas. The first is a precursor for atomic layer or chemical vapour deposition, a fragment of one or the product of its earlier exchanges, and the other a co-reactant, etchant, by-product or radical that it may meet. Such reactions run where doses overlap, and are only analogues of those on a surface. The reaction was listed by rule, so the same pair may react faster in another way, and its molecules may never have been made. Each is taken as a monomer, though some, such as BH3 and many of Al's, dimerise. Formulas show which atoms are joined, and no multiple bonds.", "method": {"program": "PySCF 2.15.1, in Gaussian basis sets with density fitting. Elements beyond Kr have scalar-relativistic core potentials, and lighter ones no relativity.", "search": "The learned potential OrbMol-v2 searched each molecule's shapes, conformers and spins. It sought the path from random guesses with the bonds half made, and by drawing the free molecules together, and followed each saddle down on both sides. Isomers of one complex are taken to interconvert freely.", "structures": "The lowest few forms of each molecule and the lowest path's saddles were relaxed in ωB97X-D3(BJ), in def2-TZVP with def2-SVP on C and H. So were that path's intermediates, and the reactants' complex and the deepest one where the potential binds them by over 34 kJ/mol, in one whole spin. That functional also gave the harmonic vibrations (by finite differences), the dipoles, the Mayer bond orders and the Hirshfeld charges, whose free atoms are spherical, spin-restricted Hartree–Fock ones.", "energies": "Single points on those structures in def2-TZVPD, with no counterpoise correction. ωB97M-V is the main method, and each molecule has the spin that is lowest in it. Open shells are unrestricted, and so is a singlet saddle, pair's complex or molecule with a partly filled d shell, where ωB97X-D3(BJ) finds that lower. Those states were tested for stability only in that functional, from which the others start. The d⁰ molecules of Cr, Ru and Os were tested too, unless a doubt says otherwise, but are taken as open shells only where all four functionals prefer that by 8 kJ/mol or more, since exact exchange favours it. Other singlet molecules are restricted and untested. r²SCAN has no exact exchange, and usually puts barriers too low. Spin–orbit coupling is left out, but for the levels of free O, OH and halogen atoms, which are from separate first-order PBE0 runs in our DFT code.", "CCSD(T)": "On restricted Hartree–Fock orbitals with a frozen core, in def2-TZVPP, plus MP2's change on going to def2-QZVPP. It isn't extrapolated to a complete basis. Transition metals' outer s and p shells, and the d shells of Ga to Br and In to I, are correlated in these valence bases with no counterpoise correction, which overbinds their saddles and complexes (by up to 26 kJ/mol, or 39%, in a few tests in MP2).", "thermal_terms": "Ideal gases at 1 bar, of rigid rotors with unscaled harmonic vibrations, each in one conformer. The entropy of modes under about 100 cm⁻¹ is damped by Grimme's formula. All the methods share these terms.", "rates": "Transition-state theory from the free reactants over each saddle, with Eckart's tunnelling. That is in series with their meeting, as hard spheres 5 Å across, and with the products' parting, by detailed balance with such a meeting (or for a single product, with its falling apart at kT/h). They're forward rates, in the limit of high pressure, with any complex in a steady state. An error of 10 kJ/mol changes one eightfold at 300 °C. The shared entropies' error can be tenfold too, and isn't in the spread."}, "known_errors": ["Against measurements on small molecules, ωB97M-V missed three of our five marks. Its reaction enthalpies are off by 7 kJ/mol on average (8%) in 27 cases with no transition metal, which passed, and by 20 (24%) in 14 with one, which missed. Its 16 rates of abstraction are off threefold on average, which passed. Its 12 other rates are off twentyfold, and their changes between like cases by 106%, which missed. The worst are its only two of transition metals: Ti(NMe2)4 with NH3 is ten million times too slow, for no known reason, and Fe(CO)4 with H2, which changes spin, 20,000 times too fast. Its 20 activation energies are off by 7 kJ/mol (42%), which missed. In that order CCSD(T), which lacks that Ti case, is off by 6%, 16%, elevenfold, eightfold and 21%. Four more cases have no calculated rate. Nearly all the rates are of silanes and germanes, and none is of Mo, W, Ru, Rh or Ir, nor of an exchange between centres, a silylation, an addition to an oxo or a transfer of O.", "In 47 random cases with a rate, most of them small, a separate search from other random starts gave one over ten times higher in 1 (2%), by 300,000 times, and over ten times lower in 2.", "DFT refines only the potential's lowest saddle for a stage, unless that fails. "], "molecules": {"GeCl4": {"spin": "singlet", "reacting_bonds": ["Ge–Cl 2.11 Å, order 1.12"], "charges_e": ["Ge +0.42"], "dipole_D": 0.0, "symmetry_number": 12}, "Zn(C2H5)2": {"spin": "singlet", "reacting_bonds": ["Zn–C 1.96 Å, order 0.97"], "charges_e": ["Zn +0.48"], "dipole_D": 0.13, "symmetry_number": 2}, "GeCl3CH2CH3": {"spin": "singlet", "reacting_bonds": ["Ge–C 1.93 Å, order 1.04"], "charges_e": ["Ge +0.42"], "dipole_D": 2.95, "symmetry_number": 1}, "Zn(C2H5)Cl": {"spin": "singlet", "reacting_bonds": ["Zn–Cl 2.11 Å, order 1.02"], "charges_e": ["Zn +0.50"], "dipole_D": 2.61, "symmetry_number": 1}}, "reaction_enthalpy_at_298_K_kJ_mol": {"ωB97M-V": -125.0, "PW6B95-D3(BJ)": -124.9, "PBE0-D3(BJ)": -125.4, "r²SCAN-D4": -123.7, "CCSD(T)": -124.7, "range": "1.7 kJ/mol, 1% of their mean size", "signs": "agree"}, "of_which_zero_point_kJ_mol": 4.3, "reaction_entropy_at_298_K_J_mol_K": 9.6, "ωB97M-V_reaction_free_energy_at_1_bar_kJ_mol": {"100 °C": -128.6, "200 °C": -129.5, "300 °C": -130.3, "400 °C": -131.2}, "paths": [{"whole_spin": "singlet", "tries": 200, "path": "The lowest found. A lower one may exist.", "stages": [{"saddle_between": "the reactants' complex and the products' complex, by descents on the potential, whose saddle is like this one", "imaginary_mode_cm-1": "157i", "enthalpy_over_the_free_reactants_at_298_K_kJ_mol": {"ωB97M-V": 61.8, "PW6B95-D3(BJ)": 53.2, "PBE0-D3(BJ)": 56.0, "r²SCAN-D4": 53.1, "range": "8.7 kJ/mol, 16% of their mean size", "signs": "agree"}, "of_which_zero_point_kJ_mol": 3.5, "entropy_at_298_K_J_mol_K": -181.0, "parting": ["Ge–Cl 2.18 Å, order 0.90", "Zn–C 2.05 Å, order 0.66"], "forming": ["Ge–C 2.51 Å, order 0.38", "Zn–Cl 2.68 Å, order 0.21"], "other_bonds_between_the_two": ["Cl–Zn 2.72 Å, order 0.20"], "charge_on_the_first_reactants_atoms_e": -0.07, "structure_Å": "Cl 0.00 0.00 0.00; Ge 1.84 1.03 -0.50; Cl 2.85 -0.73 -1.29; Cl 2.33 1.64 1.49; Cl 0.91 2.34 -1.98; Zn 3.34 1.44 -2.80; C 3.37 0.92 -4.68; H 3.46 1.83 -5.30; H 4.29 0.33 -4.86; C 2.13 0.12 -5.07; H 2.03 -0.81 -4.48; H 1.20 0.69 -4.92; H 2.15 -0.18 -6.14; C 3.91 2.34 -1.05; H 3.38 3.01 -0.36; H 4.25 3.08 -1.81; C 5.13 1.69 -0.40; H 5.78 2.42 0.11; H 4.84 0.94 0.36; H 5.76 1.16 -1.14"}], "lowest_complexes_found": [{"what": "the products' complex", "enthalpy_over_the_free_reactants_at_298_K_kJ_mol": {"ωB97M-V": -155.1, "PW6B95-D3(BJ)": -156.5, "PBE0-D3(BJ)": -153.4, "r²SCAN-D4": -152.0, "range": "4.5 kJ/mol, 3% of their mean size", "signs": "agree"}, "entropy_at_298_K_J_mol_K": -153.3, "parting": ["Ge–Cl 3.67 Å, order 0.02", "Zn–C 4.44 Å, order 0.00"], "forming": ["Ge–C 1.92 Å, order 1.07", "Zn–Cl 2.15 Å, order 0.93"], "charge_on_the_first_reactants_atoms_e": -0.23}]}], "rates": {"°C": [100, 200, 300, 400], "log10_rate_constant_cm3_per_molecule_and_s": {"ωB97M-V": [-24.6, -22.7, -21.4, -20.5], "PW6B95-D3(BJ)": [-23.4, -21.7, -20.6, -19.8], "PBE0-D3(BJ)": [-23.8, -22.0, -20.9, -20.0], "r²SCAN-D4": [-23.4, -21.7, -20.6, -19.8], "range": [1.2, 1.0, 0.8, 0.7]}, "ωB97M-V_log10_chance_per_collision": [-15.0, -13.1, -11.9, -11.0], "ωB97M-V_limited_at_300_°C_by": "a saddle", "ωB97M-V_tunnelling_factor_at_the_highest_saddle": [1.0, 1.0, 1.0, 1.0]}, "run_times": ["search over shapes, conformers and spins, with the learned potential OrbMol-v2, 4 runs (5 to 15 atoms): 14 to 30 s each on 4 vCPUs (AMD EPYC).", "ωB97X-D3(BJ) relaxations and vibrations, and single points in four functionals, in PySCF, 3 runs (5 to 15 atoms): 176 to 360 s each on 8 vCPUs (AMD EPYC).", "ωB97X-D3(BJ) relaxations and vibrations, and single points in four functionals, in PySCF (9 atoms): 205 s on 4 vCPUs (AMD EPYC).", "search for a reaction's path, with the learned potential OrbMol-v2, 2 runs (20 atoms): 618 to 894 s each on 16 vCPUs (AMD EPYC).", "ωB97X-D3(BJ) saddle search and vibrations, and single points in four functionals, in PySCF (20 atoms): 1,710 s on 16 vCPUs (AMD EPYC).", "ωB97X-D3(BJ) relaxation of a complex, its vibrations, and single points in four functionals, in PySCF (20 atoms): 2,770 s on 16 vCPUs (AMD EPYC).", "CCSD(T) in a triple-zeta basis, and MP2 in that and a quadruple-zeta one, in PySCF, 2 runs (5 to 9 atoms): 247 to 350 s each on 8 vCPUs (AMD EPYC).", "CCSD(T) in a triple-zeta basis, and MP2 in that and a quadruple-zeta one, in PySCF, 2 runs (11 to 15 atoms): 701 to 1,568 s each on 16 vCPUs (AMD EPYC, Intel Xeon)."]}